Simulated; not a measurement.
{"formula": "Fr2SeCl6", "space_group": "Fm-3m", "property": "orbital make-up of the electronic states", "method": {"name": "r²SCAN+rVV10, with Löwdin's projections of the states", "program": "our DFT code", "known_error": "In our tests on 61 crystals, our DFT code and VASP agreed within 0.05 eV on a centre and 1 point on a share nine times in ten, but another choice of orbitals often changes a share by 10 to 60% of itself, and typically moves a centre by 0.1 eV, or by 0.3 for an early metal's d and 0.7 for a metal's p."}, "notes": ["Our DFT code projects the states on free atoms' orbitals, made orthogonal by Löwdin's method, and our own script averages over energy, so counts and shares are approximate.", "A shell's centre is the mean energy of the middle 80% of its filled states, over all its element's atoms, and its marks are the means around their 10% and 90% points. Its count includes its share of the bonds, so a formally empty shell has one too.", "Energies are from the valence-band top, and states are counted down to −17 eV. A shell may have gaps between its marks, so its centre is a mean and needn't be a level. Weight in a distant band can pull a mark far out, and the centre too.", "The shares of the highest filled and the lowest empty state are means over any states that are degenerate with them. Those within 0.3 eV can differ, since a flatter band nearby can outweigh that state.", "The rest of the states lies in shells that aren't named, such as most elements' outer s, or in no orbital, as between the atoms. Most metals' empty p shells aren't projected on, so their neighbours' counts and shares take in part of that weight.", "These states are calculated without spin–orbit coupling, which would split Se 4p.", "The remaining notes are on the crystal's structure and ground state.", "Nearly all the compounds of Fr from which the hull is built are copies of like elements' compounds, so a missing competing phase is likelier than usual.", "The gap of a halide in r²SCAN+rVV10 is typically 25 to 35% too narrow, by our tests."], "structure": {"cell": {"a": 10.36}, "sites": [["Fr", "8c", 0.25, 0.25, 0.25], ["Se", "4a", 0, 0, 0], ["Cl", "24e", 0.2341, 0, 0]], "relaxed_in": "r²SCAN+rVV10", "starting_structure": "a guess, made by putting other elements into another crystal's structure, with its cell estimated from like compounds, by learned potentials and a fit to DFT's volumes"}, "values": {"filled_shells": {"Se 4p": {"electrons_per_atom": 3.0, "centre_eV": null, "lower_mark_eV": null, "upper_mark_eV": -4.4}, "Cl 3p": {"electrons_per_atom": 5.4, "centre_eV": -1.41, "lower_mark_eV": -4.0, "upper_mark_eV": -0.5}}, "shares_within_0.3_eV_of_the_valence_band_top_percent": {"Cl 3p": 86, "the rest": 14}, "shares_within_0.3_eV_of_the_conduction_band_bottom_percent": {"Se 4p": 48, "Cl 3p": 43, "the rest": 9}, "shares_of_the_highest_filled_state_percent": {"Cl 3p": 86, "the rest": 14}, "shares_of_the_lowest_empty_state_percent": {"Se 4p": 49, "Cl 3p": 41, "the rest": 10}}, "ground_state": {"method": "r²SCAN+rVV10", "program": "our DFT code", "energy_above_hull_meV_per_atom": 0, "magnetic_order": "none"}, "notes_on_the_results": {"notes": ["Part of Se 4p lies far down, among the s bands, which pull its lower mark down to −13.8 eV, and can pull its centre too, which comes out at −5.57 eV, so neither is given as a value."]}, "run_times": {"this_property": ["Our DFT code, r²SCAN+rVV10 single point with density of states (9 atoms, 5×5×5 k-mesh, 10×10×10 k-mesh for the density of states): 22 s on 16 vCPUs (Intel Xeon)."]}}